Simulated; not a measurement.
{"material": "amorphous Si₇₉Ta₁₆Sc₅ oxide", "family": "silicate, aluminate and oxynitride glasses", "design": {"Al": 0, "Mg": 0, "Sr": 0, "La": 0, "Y": 0, "Sc": 5, "Ta": 16, "Ti": 0, "nitrogen": 0}, "nominal_atomic_percent": {"Si": 25.86, "Ta": 5.24, "Sc": 1.64, "O": 67.27}, "method": "One small cell of this glass, which a learned potential quenched from the melt. r²SCAN in the DFT code relaxed the atoms without spin, in a cell whose volume the potential had set, and HSE06 was run on the result. A gap lies between a cell's highest filled and lowest empty levels at Γ, so tail and defect states count. The formation energy is from the elements' crystals and O₂ and N₂ molecules, with no correction. The quench is many orders of magnitude faster than any real melt's, and the glass has no hydrogen or pores, so a deposited film may be denser or lighter. This composition may crystallise or unmix when it is really melted.", "check_against_measurements": "None of these values has been checked against measurements.", "atoms_in_the_cell": {"O": 53, "Sc": 1, "Si": 22, "Ta": 3}, "shows_crystalline_order": false, "formation_energy_ev_per_atom": -2.948, "r2scan_gap_ev": 4.102, "hse06_gap_ev": 5.26, "relaxation": {"converged": true, "steps": 5, "energy_change_ev": -0.076, "largest_force_left_ev_per_angstrom": 0.056}, "structure_from_the_learned_potential": {"cubic_cell_side_angstrom": 10.66, "positions_angstrom": {"O": [[4.688, 3.783, 3.269], [3.057, 2.46, 4.901], [2.504, 0.004, 5.818], [8.478, 7.381, 3.891], [8.813, 1.73, 3.615], [6.558, 5.107, 7.151], [4.406, 9.399, 9.86], [7.804, 9.0, 9.915], [8.439, 9.822, 7.554], [7.742, 7.297, 1.273], [9.468, 0.967, 6.034], [7.9, 7.218, 8.028], [0.657, 1.883, 0.286], [6.032, 9.094, 1.183], [2.607, 4.945, 4.335], [6.397, 7.426, 5.953], [2.292, 2.942, 2.408], [4.475, 9.097, 6.764], [0.719, 10.464, 1.813], [10.618, 7.977, 2.164], [3.907, 7.063, 5.191], [2.982, 0.529, 3.216], [6.543, 0.807, 2.48], [9.203, 5.539, 2.226], [5.186, 4.611, 0.852], [0.158, 6.215, 4.053], [10.14, 8.304, 8.793], [4.759, 5.52, 9.023], [3.499, 0.448, 8.217], [1.814, 6.237, 6.583], [7.73, 2.969, 9.591], [10.326, 7.755, 6.133], [8.736, 9.706, 1.577], [5.353, 3.117, 8.202], [7.301, 1.486, 7.514], [8.754, 1.821, 1.056], [8.645, 5.858, 5.88], [9.882, 9.975, 3.9], [7.083, 3.326, 2.28], [5.331, 9.154, 4.29], [4.001, 4.781, 6.589], [2.725, 4.791, 10.489], [0.73, 1.375, 4.342], [3.63, 9.218, 1.734], [2.032, 8.922, 7.705], [3.329, 0.975, 0.202], [9.668, 1.325, 8.679], [4.292, 7.009, 0.386], [10.585, 4.179, 10.102], [0.944, 5.763, 1.31], [6.524, 5.703, 2.935], [1.081, 6.344, 9.22], [5.721, 1.071, 9.659]], "Sc": [[4.961, 10.291, 2.808]], "Si": [[4.263, 0.348, 9.646], [9.85, 0.845, 4.476], [3.163, 9.961, 7.121], [5.133, 4.632, 7.725], [7.615, 8.823, 0.825], [8.57, 8.578, 8.563], [6.548, 2.187, 8.779], [9.614, 6.831, 4.991], [10.169, 9.516, 2.352], [3.142, 3.557, 3.69], [3.074, 5.761, 5.67], [2.303, 1.054, 4.623], [5.853, 4.34, 2.313], [1.143, 5.25, 10.43], [7.748, 1.851, 2.37], [4.526, 8.577, 0.597], [7.363, 6.42, 6.736], [8.738, 0.738, 7.442], [10.62, 6.364, 2.423], [5.041, 8.188, 5.52], [7.921, 6.461, 2.635], [4.21, 5.468, 10.536]], "Ta": [[0.846, 7.498, 7.683], [9.587, 2.517, 10.186], [1.951, 1.254, 1.479]]}}, "structure_relaxed_by_dft": {"cubic_cell_side_angstrom": 10.66, "positions_angstrom": {"O": [[4.702, 3.767, 3.264], [3.068, 2.442, 4.891], [2.522, 10.654, 5.811], [8.475, 7.377, 3.892], [8.817, 1.728, 3.619], [6.571, 5.102, 7.176], [4.404, 9.394, 9.852], [7.799, 9.019, 9.921], [8.424, 9.828, 7.559], [7.714, 7.326, 1.285], [9.475, 0.967, 6.044], [7.89, 7.226, 8.031], [0.676, 1.896, 0.305], [6.015, 9.139, 1.179], [2.624, 4.917, 4.341], [6.397, 7.419, 5.938], [2.319, 2.92, 2.389], [4.478, 9.084, 6.751], [0.705, 10.462, 1.811], [10.591, 7.98, 2.162], [3.913, 7.043, 5.184], [2.972, 0.53, 3.208], [6.528, 0.829, 2.488], [9.185, 5.56, 2.201], [5.202, 4.613, 0.847], [0.13, 6.21, 4.043], [10.135, 8.307, 8.772], [4.76, 5.528, 9.028], [3.497, 0.438, 8.205], [1.839, 6.243, 6.582], [7.75, 2.951, 9.59], [10.329, 7.729, 6.138], [8.73, 9.726, 1.589], [5.349, 3.12, 8.213], [7.306, 1.498, 7.522], [8.765, 1.819, 1.059], [8.639, 5.852, 5.883], [9.887, 9.973, 3.908], [7.11, 3.337, 2.267], [5.306, 9.145, 4.278], [4.013, 4.782, 6.596], [2.729, 4.806, 10.509], [0.737, 1.363, 4.349], [3.614, 9.226, 1.723], [2.036, 8.907, 7.693], [3.344, 0.966, 0.202], [9.664, 1.33, 8.699], [4.295, 7.016, 0.394], [10.592, 4.178, 10.099], [0.939, 5.781, 1.31], [6.522, 5.704, 2.939], [1.1, 6.344, 9.228], [5.709, 1.075, 9.644]], "Sc": [[4.94, 10.293, 2.811]], "Si": [[4.262, 0.335, 9.634], [9.856, 0.84, 4.484], [3.171, 9.945, 7.109], [5.139, 4.642, 7.736], [7.594, 8.854, 0.837], [8.563, 8.584, 8.571], [6.543, 2.196, 8.777], [9.602, 6.823, 4.992], [10.158, 9.52, 2.36], [3.158, 3.536, 3.682], [3.082, 5.746, 5.669], [2.311, 1.042, 4.613], [5.866, 4.343, 2.309], [1.153, 5.259, 10.439], [7.745, 1.847, 2.38], [4.519, 8.593, 0.6], [7.365, 6.416, 6.737], [8.733, 0.741, 7.451], [10.595, 6.371, 2.415], [5.037, 8.173, 5.503], [7.907, 6.474, 2.635], [4.221, 5.479, 10.544]], "Ta": [[0.846, 7.481, 7.685], [9.584, 2.523, 10.194], [1.955, 1.226, 1.466]]}}, "run_times": ["a learned potential's quench at 7 K/ps in LAMMPS, 4 melts to a run, 4 runs (398 to 400 atoms): 3,326 to 3,943 s each on 4 vCPUs (AMD EPYC).", "a learned potential's quench of 6 small cells in LAMMPS (79 atoms): 227 s on 4 vCPUs (AMD EPYC).", "r²SCAN relaxation, 6 runs (79 to 83 atoms): 29 to 148 s each on 16 vCPUs (Intel Xeon).", "r²SCAN single point, 6 runs (79 to 83 atoms): 8 to 18 s each on 16 vCPUs (Intel Xeon).", "HSE06 single point, 6 runs (79 to 83 atoms): 24 to 34 s each on 16 vCPUs (Intel Xeon)."]}